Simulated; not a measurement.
{"material": "amorphous Si₉₄Mg₆ oxide", "family": "silicate, aluminate and oxynitride glasses", "design": {"Al": 0, "Mg": 6, "Sr": 0, "La": 0, "Y": 0, "Sc": 0, "Ta": 0, "Ti": 0, "nitrogen": 0}, "nominal_atomic_percent": {"Si": 31.97, "Mg": 2.04, "O": 65.99}, "method": "One small cell of this glass, which a learned potential quenched from the melt. r²SCAN in the DFT code relaxed the atoms without spin, in a cell whose volume the potential had set, and HSE06 was run on the result. A gap lies between a cell's highest filled and lowest empty levels at Γ, so tail and defect states count. The formation energy is from the elements' crystals and O₂ and N₂ molecules, with no correction. The quench is many orders of magnitude faster than any real melt's, and the glass has no hydrogen or pores, so a deposited film may be denser or lighter. This composition may crystallise or unmix when it is really melted.", "check_against_measurements": "None of these values has been checked against measurements.", "atoms_in_the_cell": {"Mg": 1, "O": 53, "Si": 26}, "shows_crystalline_order": false, "formation_energy_ev_per_atom": -2.898, "r2scan_gap_ev": 5.022, "hse06_gap_ev": 6.12, "relaxation": {"converged": true, "steps": 13, "energy_change_ev": -0.152, "largest_force_left_ev_per_angstrom": 0.035}, "structure_from_the_learned_potential": {"cubic_cell_side_angstrom": 10.644, "positions_angstrom": {"Mg": [[9.321, 7.796, 9.22]], "O": [[2.977, 3.487, 4.308], [10.379, 8.382, 7.796], [1.796, 10.208, 1.144], [4.206, 5.748, 4.281], [10.557, 7.817, 5.211], [4.584, 2.193, 8.643], [10.509, 4.39, 8.745], [0.074, 10.165, 9.718], [5.876, 0.021, 9.373], [8.099, 3.604, 9.428], [4.65, 8.77, 0.296], [4.071, 0.267, 2.549], [6.199, 2.239, 0.058], [5.565, 7.627, 5.381], [7.357, 8.81, 10.325], [9.376, 5.478, 4.741], [8.616, 0.385, 8.255], [10.463, 6.938, 2.829], [0.975, 3.921, 0.463], [3.818, 0.899, 0.055], [2.338, 4.929, 2.394], [3.094, 3.103, 6.797], [1.992, 2.809, 9.097], [3.054, 1.022, 5.208], [6.652, 6.24, 3.259], [7.763, 3.389, 4.575], [1.443, 9.686, 6.098], [6.698, 5.416, 5.628], [3.574, 6.356, 9.965], [4.949, 8.235, 8.683], [7.227, 4.325, 1.248], [10.248, 2.023, 9.745], [1.455, 5.766, 4.617], [6.479, 10.217, 1.718], [8.522, 6.166, 8.872], [6.835, 9.564, 6.728], [2.238, 8.572, 9.762], [2.657, 0.646, 7.768], [8.632, 4.246, 6.947], [8.834, 9.047, 1.98], [7.515, 1.243, 5.924], [5.269, 2.574, 5.426], [2.356, 2.161, 1.789], [5.767, 9.868, 4.273], [3.747, 4.039, 0.526], [4.14, 9.597, 6.337], [5.504, 6.202, 1.035], [6.398, 1.52, 3.392], [10.605, 8.053, 0.426], [8.336, 6.652, 1.281], [5.727, 4.634, 9.686], [8.58, 0.398, 0.262], [9.418, 10.041, 5.985]], "Si": [[10.629, 6.458, 4.388], [5.584, 9.183, 5.725], [1.071, 9.285, 10.631], [2.35, 3.728, 1.307], [5.739, 6.239, 4.614], [7.825, 9.818, 0.964], [6.959, 5.869, 1.712], [9.579, 7.622, 1.692], [5.801, 9.122, 9.793], [3.735, 7.955, 9.815], [2.764, 5.048, 3.948], [6.738, 2.169, 4.843], [5.635, 0.146, 2.975], [5.132, 1.351, 9.894], [8.91, 4.686, 8.49], [3.647, 2.531, 5.392], [9.519, 0.618, 9.596], [8.148, 4.685, 5.482], [3.065, 2.186, 8.109], [2.984, 0.7, 1.419], [10.622, 8.96, 6.35], [6.851, 3.694, 10.419], [8.106, 10.62, 6.741], [4.606, 5.309, 10.636], [0.577, 3.29, 9.662], [2.798, 10.505, 6.342]]}}, "structure_relaxed_by_dft": {"cubic_cell_side_angstrom": 10.644, "positions_angstrom": {"Mg": [[9.916, 7.502, 9.065]], "O": [[3.005, 3.526, 4.361], [0.052, 8.381, 7.661], [1.783, 10.215, 1.172], [4.231, 5.764, 4.245], [10.552, 7.883, 5.092], [4.532, 2.162, 8.647], [10.507, 4.366, 8.772], [0.079, 10.185, 9.725], [5.784, 10.611, 9.406], [8.055, 3.638, 9.365], [4.478, 8.779, 0.382], [4.044, 0.285, 2.592], [6.21, 2.221, 0.008], [5.597, 7.652, 5.315], [7.158, 8.743, 10.496], [9.398, 5.524, 4.735], [8.621, 0.384, 8.239], [10.465, 6.901, 2.761], [0.965, 3.909, 0.479], [3.795, 0.921, 0.098], [2.347, 4.914, 2.405], [3.044, 3.109, 6.837], [1.936, 2.692, 9.144], [3.253, 1.061, 5.219], [6.672, 6.216, 3.22], [7.806, 3.408, 4.571], [1.502, 9.77, 5.872], [6.734, 5.452, 5.611], [3.471, 6.318, 10.04], [4.877, 8.169, 8.794], [7.189, 4.316, 1.195], [10.152, 2.02, 9.82], [1.477, 5.812, 4.601], [6.475, 10.298, 1.803], [8.635, 6.2, 8.82], [6.886, 9.542, 6.709], [2.162, 8.543, 9.772], [2.623, 0.614, 7.711], [8.67, 4.274, 6.918], [8.797, 9.004, 1.987], [7.513, 1.241, 5.91], [5.326, 2.734, 5.524], [2.331, 2.158, 1.836], [5.773, 9.954, 4.331], [3.731, 4.003, 0.534], [4.166, 9.564, 6.375], [5.479, 6.198, 1.008], [6.298, 1.628, 3.44], [10.602, 8.036, 0.406], [8.332, 6.606, 1.229], [5.675, 4.633, 9.662], [8.523, 0.318, 0.242], [9.463, 10.061, 5.988]], "Si": [[0.002, 6.489, 4.339], [5.61, 9.189, 5.74], [1.051, 9.318, 0.017], [2.335, 3.712, 1.326], [5.764, 6.246, 4.583], [7.754, 9.776, 1.002], [6.94, 5.853, 1.67], [9.542, 7.595, 1.662], [5.677, 9.09, 9.91], [3.648, 7.913, 9.89], [2.779, 5.067, 3.955], [6.744, 2.232, 4.883], [5.605, 0.224, 3.037], [5.1, 1.339, 9.897], [8.918, 4.696, 8.462], [3.709, 2.602, 5.455], [9.475, 0.59, 9.605], [8.18, 4.715, 5.458], [3.01, 2.138, 8.115], [2.97, 0.708, 1.457], [0.08, 9.021, 6.231], [6.817, 3.697, 10.368], [8.133, 10.622, 6.716], [4.569, 5.286, 10.639], [0.538, 3.249, 9.702], [2.861, 10.52, 6.276]]}}, "run_times": ["a learned potential's quench at 7 K/ps in LAMMPS, 4 melts to a run, 4 runs (400 atoms): 2,700 to 3,580 s each on 4 vCPUs (AMD EPYC, Intel Xeon).", "a learned potential's quench of 6 small cells in LAMMPS (79 atoms): 236 s on 4 vCPUs (AMD EPYC).", "r²SCAN relaxation, 6 runs (79 to 80 atoms): 31 to 127 s each on 16 vCPUs (AMD EPYC, Intel Xeon).", "r²SCAN single point, 6 runs (79 to 80 atoms): 6 to 15 s each on 16 vCPUs (AMD EPYC, Intel Xeon).", "HSE06 single point, 6 runs (79 to 80 atoms): 15 to 91 s each on 16 vCPUs (AMD EPYC, Intel Xeon)."]}